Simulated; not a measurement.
{"formula": "La8As3Se5", "space_group": "R-3m", "property": "orbital make-up of the electronic states", "method": {"name": "r²SCAN+rVV10, with Löwdin's projections of the states", "program": "our DFT code", "known_error": "In our tests on 61 crystals, our DFT code and VASP agreed within 0.05 eV on a centre and 1 point on a share nine times in ten, but another choice of orbitals often changes a share by 10 to 60% of itself, and typically moves a centre by 0.1 eV, or by 0.3 for an early metal's d and 0.7 for a metal's p."}, "notes": ["Our DFT code projects the states on free atoms' orbitals, made orthogonal by Löwdin's method, and our own script averages over energy, so counts and shares are approximate.", "A shell's centre is the mean energy of the middle 80% of its filled states, over all its element's atoms, and its marks are the means around their 10% and 90% points. Its count includes its share of the bonds, so a formally empty shell has one too.", "Energies are from the Fermi level, and states are counted down to −12 eV, or −17 for La 5d, As 4s, As 4p and Se 4p. A shell may have gaps between its marks, so its centre is a mean and needn't be a level. Weight in a distant band can pull a mark far out, and the centre too.", "Densities of states are of both spins, and are converged to about 5%, except beside narrow peaks and in dips. Those at the Fermi level are averaged over about 0.1 eV, so beside a steep edge they take in its tail.", "The rest of the states lies in shells that aren't named, such as most elements' outer s, or in no orbital, as between the atoms. Most metals' empty p shells aren't projected on, so their neighbours' counts and shares take in part of that weight.", "The d shell of La is wide enough to take in part of the neighbours' states, so its weight in the filled states and at the Fermi level can be too high.", "The f shell of La is empty in the free atom, so its count is mixed in from other states, and its weight in the filled states and at the Fermi level depends much on the projection.", "These states are calculated without spin–orbit coupling, which would split Se 4p."], "structure": {"cell": {"a": 8.643, "c": 21.245}, "sites": [["La", "6c", 0, 0, 0.2471], ["La", "18h", 0.1646, 0.8354, 0.0856], ["As", "9d", 0.5, 0, 0.5], ["Se", "3a", 0, 0, 0], ["Se", "3b", 0, 0, 0.5], ["Se", "9e", 0.5, 0, 0]], "relaxed_in": "r²SCAN+rVV10", "starting_structure": "a guess, made by putting other elements into another crystal's structure, and relaxing or resizing it with learned potentials"}, "values": {"filled_shells": {"La 5d": {"electrons_per_atom": 2.0, "centre_eV": null, "lower_mark_eV": null, "upper_mark_eV": -0.4}, "La 4f": {"electrons_per_atom": 0.2, "centre_eV": -2.36, "lower_mark_eV": -4.5, "upper_mark_eV": -0.2}, "As 4s": {"electrons_per_atom": 1.4, "centre_eV": -10.65, "lower_mark_eV": -10.7, "upper_mark_eV": -10.6}, "As 4p": {"electrons_per_atom": 3.7, "centre_eV": -2.68, "lower_mark_eV": -3.5, "upper_mark_eV": -2.3}, "Se 4p": {"electrons_per_atom": 4.5, "centre_eV": -4.3, "lower_mark_eV": -5.0, "upper_mark_eV": -3.4}}, "states_at_the_fermi_level_per_eV_per_atom": 0.36, "mean_states_per_eV_per_atom_in_ranges_from_the_fermi_level": {"−1.5 to 0 eV": 0.21, "−0.3 to 0 eV": 0.38, "0 to 0.3 eV": 0.48, "0 to 1.5 eV": 0.91}, "shares_at_the_fermi_level_percent": {"La 5d": 74, "La 4f": 14, "Se 4p": 4, "As 4p": 3, "the rest": 4}, "states_at_the_fermi_level_per_eV_per_atom_of_its_element": {"La 5d": 0.53, "La 4f": 0.1, "As 4s": 0.001, "As 4p": 0.057, "Se 4p": 0.05}}, "ground_state": {"method": "r²SCAN+rVV10", "program": "our DFT code", "energy_above_hull_meV_per_atom": 1, "magnetic_order": "none"}, "notes_on_the_results": {"notes": ["Part of La 5d lies far down, among the s bands, which pull its lower mark down to −8.8 eV, and can pull its centre too, which comes out at −3.17 eV, so neither is given as a value.", "Within 1.5 eV of the Fermi level the density of states, per eV and atom and averaged over about 0.1 eV, is highest (3.22) at the upper end of that range. Unaveraged, it is under 0.002, as in a gap or a very light band, from about −1.97 to −1.47 eV."]}, "run_times": {"this_property": ["Our DFT code, r²SCAN+rVV10 single point with density of states (16 atoms, 5×5×5 k-mesh, 10×10×10 k-mesh for the density of states): 50 s on 16 vCPUs (AMD EPYC)."]}}